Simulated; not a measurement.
{"series": "Adsorption of the compounds MCl4 on bare GaN(10-10)", "what_changes": "the central atom M", "about": "These values are gathered from the members' own records, and the series may have further members that aren't given here. A pair of members is compared in the methods that have both. The methods disagree on it if two put it in opposite orders, each by more than any stated margin, and it's otherwise too close to tell if one is within that margin. Signs are counted likewise. A percentage is null where the mean size is within the margin. Agreement between methods doesn't show that they're right.", "quantities": [{"quantity": "adsorption energy, in eV", "methods_and_checks": ["Plane-wave PAW DFT, with one adsorbate in a periodic slab's cell. A learned potential proposed the poses, r²SCAN+rVV10 relaxed the best, and the other functionals took its lowest structure, which they relaxed again on metals and left as it was elsewhere, so another form may be lower in them. Each value is for the lowest structure found in which the adsorbate stays whole, counted from the clean slab and the free adsorbate, and is negative for binding. A member that reacted in every start, or in effect in its lowest structure, is missing. Reactions weren't searched for and no barrier was calculated, so a member with no remark on a lower product may be only metastable too. Members can also differ in their cell, as each one's coverage shows, and unlike surfaces in their slab's thickness and in how fully they're ended."], "members": [{"member": "SiCl4", "note": "1.0 per nm²; Cl partly bonded to the surface's Ga at 2.67 Å; the search also met a lower product of a reaction, at -3.01 eV in r²SCAN+rVV10; its class is unchecked against measurements", "r²SCAN+rVV10": -0.65, "rev-vdW-DF2": -0.53, "RPBE-D3": -0.57, "HSE06-D3": -0.81, "ωB97M-V": -0.71}, {"member": "TiCl4", "note": "1.0 per nm²; Ti bonded to the surface's N at 1.95 Å, with 2 Ti–Cl bonds much stretched; its class is unchecked against measurements; its own record has a doubt", "r²SCAN+rVV10": -3.51, "rev-vdW-DF2": -3.02, "RPBE-D3": -3.11, "HSE06-D3": -3.89, "ωB97M-V": -3.59}, {"member": "ZrCl4", "note": "1.0 per nm²; Zr bonded to the surface's N at 2.10 Å; its class is unchecked against measurements", "r²SCAN+rVV10": -4.14, "rev-vdW-DF2": -3.59, "RPBE-D3": -3.53, "HSE06-D3": -4.55, "ωB97M-V": -4.31}, {"member": "HfCl4", "note": "1.0 per nm²; Hf bonded to the surface's N at 2.10 Å; its class is unchecked against measurements", "r²SCAN+rVV10": -3.96, "rev-vdW-DF2": -3.43, "RPBE-D3": -3.29, "HSE06-D3": -4.37, "ωB97M-V": -4.16}], "agreement": {"margin": 0.05, "all methods": {"on_each_member's_sign": {"agree": 4, "disagree": 0}, "on_each_pair's_order": {"agree": 6, "disagree": 0}}, "rev-vdW-DF2 against r²SCAN+rVV10": {"on_each_member's_sign": {"agree": 4, "disagree": 0}, "on_each_pair's_order": {"agree": 6, "disagree": 0}, "mean_difference": 0.422, "mean_absolute_difference_as_percent_of_the_mean_size": 13.8, "mean_absolute_difference_in_changes_between_members_as_percent_of_their_mean_size": 12.2}, "RPBE-D3 against r²SCAN+rVV10": {"on_each_member's_sign": {"agree": 4, "disagree": 0}, "on_each_pair's_order": {"agree": 6, "disagree": 0}, "mean_difference": 0.44, "mean_absolute_difference_as_percent_of_the_mean_size": 14.4, "mean_absolute_difference_in_changes_between_members_as_percent_of_their_mean_size": 18.1}, "HSE06-D3 against r²SCAN+rVV10": {"on_each_member's_sign": {"agree": 4, "disagree": 0}, "on_each_pair's_order": {"agree": 6, "disagree": 0}, "mean_difference": -0.34, "mean_absolute_difference_as_percent_of_the_mean_size": 11.1, "mean_absolute_difference_in_changes_between_members_as_percent_of_their_mean_size": 7.1}, "ωB97M-V against r²SCAN+rVV10": {"on_each_member's_sign": {"agree": 4, "disagree": 0}, "on_each_pair's_order": {"agree": 6, "disagree": 0}, "mean_difference": -0.128, "mean_absolute_difference_as_percent_of_the_mean_size": 4.2, "mean_absolute_difference_in_changes_between_members_as_percent_of_their_mean_size": 4.7}}}]}